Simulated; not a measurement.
{"material": "P6₃/m Ti₃Se₄(10-10) on Fm-3m AgBr(110)", "family": "metals on semiconductors and insulators", "design": {"substrate": "AgBr", "film": "Ti3Se4", "fit": 1}, "method": "One abrupt interface between two stoichiometric slabs in vacuum, at 0 K, with the film strained to the substrate. Indices are on the axes of each space group's standard setting. Each crystal was relaxed beforehand in r²SCAN+rVV10 in VASP. The learned potential PET-MAD ranked its faces and endings, and with D3 chose the arrangement, and but for magnetic metals and some other magnets set the film's thinning and inner displacements and each slab's far face, which DFT holds as they are. r²SCAN+rVV10 in our DFT code (PAW, 480 eV, dipole correction) relaxed up to 6 Å on each side of the interface, and the same atoms of each slab alone, for up to three pairs of endings. The values are those of the pair with the highest work of separation less the cost of its two cuts, which is the potential's less what the bare slabs gain in DFT. Band edges are those of the unstrained bulk crystals in HSE06, plus any spin–orbit shift from r²SCAN in VASP, lined up by the atoms' potentials in each slab's middle, and followed to the interface along any field there.", "check_against_measurements": {"summary": "The barriers were compared with published measurements on 249 pairs, whatever face was measured and with a pair's two barriers related by its measured gap, and were 0.45 eV off for electrons and 0.53 for holes (root mean square), with the largest misses on wide gaps. Their differences between two substrates under one metal beat predicting none, though for electrons only narrowly without the gaps of over 5 eV, but those between two metals on one substrate didn't: they were 0.44 eV off against 0.38, though 70% of those measured at 0.2 eV or more had the right sign. The works were compared with those of 62 pairs, mostly from liquid drops on ceramics or glass and then raised by 28% (the median by which the solid metals' calculated surface energies exceed their liquids' measured surface tensions), and were 0.76 J/m² too high on average, most of all on nitrides, SiC and diamond, and their differences were worse than predicting none (1.04 against 0.54 J/m²). The dipole is unchecked. Where two metals' barriers were calculated to differ by 0.65 eV or more, the measured difference was typically a third of that, so a ranking of metals is the calculation's, and may not hold in real contacts. The 25 electron barriers that were calculated at 0.6 eV or less, with 1.5 eV or more for holes, were 0.5 eV too low on average. About a fifth of the library was added after this comparison: most of its magnets, ordered alloys and semimetals, every crystal of over 24 atoms, and those with Pr, Nd or a noble gas. Eleven electron barriers with those metals, seven of them Cr's, were then 0.77 eV off, or 0.43 without Cr on BN, which was 2.2 eV too low. Three more were stopped unfinished.", "properties": {"electron barrier": {"bar": "missed, with an error in a change of substrate of 0.63 eV, against a bar of 0.40 and 1.31 for predicting no change", "least_change_taken_as_resolved": "0.65 eV"}, "hole barrier": {"bar": "missed, with an error in a change of substrate of 0.80 eV, against a bar of 0.40 and 1.71 for predicting no change", "least_change_taken_as_resolved": "0.8 eV"}}, "failed": {"a barrier's change between two metals on one substrate": "an error of 0.44 eV, against a bar of 0.40 and 0.38 for predicting no change", "work of separation": "an error in a change of 1.04 J/m², against a bar of 0.45 and 0.54 for predicting no change"}}, "known_limit": "Against measurements of liquid metals on crystals with a gap, this method's works of separation did worse than predicting no change. They are those of ideal, clean faces, and can be many times the measured ones, above all on diamond, SiC and nitrides. Our DFT code often warns that a k-mesh, which is shifted off Γ, lacks the crystal's symmetry. For 107 bulk crystals with that warning, the HSE06 gaps were within 0.1 eV of VASP's. Its effect on the slabs is untested.", "warnings": ["Nothing tests how far the two crystals would react in time, or whether this interface could be grown. Other faces, endings or oxygen contents can give very different values."], "caution": "Some of these results are doubtful; see the notes after them.", "substrate": {"formula": "AgBr", "space_group": "Fm-3m", "lattice_lengths_A": [5.74, 5.74, 5.74], "face": "(110)", "cells_in_the_ending": 1, "outer_planes_before_relaxing": "AgBr, AgBr at 2.0 Å", "on_the_relaxed_bare_face": "each element's outermost atom lies at a depth of 0.0 Å for Br and 0.8 Å for Ag", "hse06_gap_eV": 1.94, "r2scan_rvv10_gap_without_spin_orbit_coupling_eV": 1.24, "spin_orbit_coupling_included": true, "bare_ionisation_energy_eV": 6.59, "bare_electron_affinity_eV": 4.64}, "film": {"formula": "Ti3Se4", "space_group": "P6_3/m", "lattice_lengths_A": [9.857, 9.857, 3.568], "face": "(10-10)", "cells_in_the_ending": 1, "outer_planes_before_relaxing": "Ti, Se at 0.7 Å, Se at 1.5 Å, Ti at 2.2 Å", "on_the_relaxed_bare_face": "each element's outermost atom lies at a depth of 0.0 Å for Ti and 0.3 Å for Se", "note": "The lattice lengths are the unstrained crystal's, and the bare levels the strained film's.", "bare_work_function_eV": 3.66}, "fit": "2 cells of Ti₃Se₄(10-10) on 3 of AgBr(110), with [0001] along [1-1-2], in 69.9 Å² and 122 atoms; the film is strained by +0.9% and −1.5% in the plane and +0.1% along its normal", "values": {"electron_barrier_eV": 0.26, "hole_barrier_eV": 1.68, "work_of_separation_J_per_m2": 1.07, "shortest_distance_across_A": 2.59, "interface_dipole_eV": -1.25}, "standard_errors": {"electron_barrier_eV": 0.2, "hole_barrier_eV": 0.2, "interface_dipole_eV": 0.2}, "definitions": {"electron_barrier_eV": "The substrate's conduction edge less the Fermi level.", "hole_barrier_eV": "The Fermi level less the substrate's valence edge.", "work_of_separation_J_per_m2": "The energy to part the interface into two relaxed slabs, with the film still strained.", "shortest_distance_across_A": "The shortest distance between an atom of the substrate and one of the film.", "interface_dipole_eV": "How far joining raises the film's levels against the substrate's, from where a common vacuum level puts them.", "standard_errors": "Rough allowances for tied endings, a field in a slab, charge in r²SCAN's bands or a semimetal's gap on the k-mesh. They aren't statistical, and leave out the method's own error."}, "search": ["the learned potential PET-MAD, with D3's dispersion, relaxed 48 placings of 3 pairs of endings, and has a work of separation of 1.11 J/m² for this one", "AgBr ends, before relaxing and in one cell of its face, in AgBr, AgBr at 2.0 Å", "Ti₃Se₄ ends, before relaxing and in one cell of its face, in Ti, Se at 0.7 Å, Se at 1.5 Å, Ti at 2.2 Å"], "other_endings": ["in the same DFT with Ti₃Se₄ ending in Se, Ti at 1.5 Å, Se₂ at 3.1 Å, which ranks 0.28 J/m² behind: electron barrier 0.02 eV, hole barrier 1.92 eV, dipole +0.32 eV and work of separation 0.82 J/m², with a bare work function of 4.98 eV for Ti₃Se₄ and Ti–Br nearest across (its joined cell's furthest atom, of Se, moved 3.96 Å; less sure, for charge in r²SCAN's own bands, a rearranged joined cell, a rearranged bare slab and the start of a reaction or of mixing)", "in the same DFT with Ti₃Se₄ ending in Se₂, TiSe at 0.4 Å, Ti₂ at 1.7 Å, TiSe₂ at 3.0 Å, which ranks 0.57 J/m² behind: electron barrier 0.74 eV, hole barrier 1.21 eV, dipole −0.72 eV and work of separation 0.51 J/m², with a bare work function of 4.66 eV for Ti₃Se₄ and Se–Ag nearest across (its joined cell's furthest atom, of Br, moved 0.43 Å; less sure, for a rearranged bare slab)"], "bonding": "shortest distance across 2.59 Å (Ti–Br, the film's atom first); contacts within 1.17 times their covalent radii and 0.7 Å of both atoms' shortest: Ti–Br 4.3 per nm² at 2.59–2.88 Å, Se–Ag 2.9 per nm² at 2.74–2.92 Å, Ti–Ag 5.7 per nm² at 2.79–3.06 Å", "structure": {"cell_A": [[4.059, 5.74, 0.0], [-8.117, 5.74, 0.0], [0.0, 0.0, 51.2]], "symbols": "Ag Br Ag Br Ag Br Ag Br Ag Br Ag Br Ag Br Ag Br Ag Br Ag Br Ag Br Ag Br Ag Br Ag Br Ag Br Ag Br Ag Br Ag Br Ag Br Ag Br Ag Br Ag Br Ag Br Ag Br Ag Br Ag Br Ag Br Ag Br Ag Br Ag Br Ag Br Ag Br Ag Br Se Se Se Ti Ti Ti Ti Se Se Se Ti Se Se Ti Se Se Se Ti Ti Ti Ti Se Se Se Ti Se Se Ti Se Se Se Ti Ti Ti Ti Se Se Se Ti Se Se Ti Se Se Se Ti Ti Ti Ti Se Se Se Ti Se Se Ti", "substrate_atoms": 66, "positions_from_the_learned_potential_A": [[-4.06, 5.76, 6.98], [-4.05, 8.63, 6.58], [-2.02, 8.62, 8.52], [-6.09, 5.76, 8.83], [-4.06, 5.75, 10.85], [-4.05, 8.62, 10.73], [-2.03, 8.61, 12.81], [-2.03, 5.74, 12.81], [-4.06, 11.48, 14.84], [-4.06, 8.61, 14.84], [-2.03, 8.61, 16.87], [-2.03, 5.74, 16.87], [-4.06, 5.74, 18.9], [-4.06, 8.61, 18.9], [-2.03, 8.61, 20.93], [-2.03, 5.74, 20.93], [-4.15, 5.68, 22.81], [-4.11, 8.76, 23.01], [-2.17, 8.7, 24.94], [-2.06, 5.9, 24.63], [-3.6, 5.61, 27.0], [-4.07, 8.43, 27.66], [-0.0, 0.02, 6.98], [0.01, 2.89, 6.58], [-6.08, 8.62, 8.52], [2.03, 5.76, 8.83], [-0.0, 0.01, 10.85], [0.0, 2.88, 10.73], [2.03, 2.87, 12.81], [-6.09, 5.74, 12.81], [0.0, 5.74, 14.84], [0.0, 2.87, 14.84], [2.03, 2.87, 16.87], [-6.09, 5.74, 16.87], [0.0, 0.0, 18.9], [0.0, 2.87, 18.9], [-6.09, 8.61, 20.93], [-6.09, 5.74, 20.93], [3.79, 5.78, 23.27], [0.06, 2.73, 22.99], [-5.93, 8.69, 25.17], [-5.74, 5.7, 25.22], [-4.06, 10.78, 26.26], [0.12, 2.36, 26.86], [-0.0, 5.76, 6.98], [-4.05, 2.89, 6.58], [-2.02, 2.88, 8.52], [-2.03, 5.76, 8.83], [-0.0, 5.75, 10.85], [-4.05, 2.88, 10.73], [-2.03, 2.87, 12.81], [2.03, 5.74, 12.81], [-4.06, 5.74, 14.84], [0.0, 8.61, 14.84], [-2.03, 2.87, 16.87], [2.03, 5.74, 16.87], [0.0, 5.74, 18.9], [0.0, 8.61, 18.9], [-2.03, 2.87, 20.93], [2.03, 5.74, 20.93], [0.1, 5.64, 22.89], [-3.95, 2.84, 23.1], [-1.98, 3.05, 25.15], [1.7, 5.76, 25.25], [-1.29, 4.45, 27.59], [-0.55, 8.15, 27.22], [-6.06, 5.49, 44.62], [-2.52, 5.14, 44.57], [0.38, 3.09, 44.21], [-2.1, 2.7, 43.84], [-5.76, 7.44, 43.07], [-4.48, 4.38, 42.98], [-0.11, 3.44, 41.69], [-2.64, 3.08, 41.47], [0.45, 0.9, 41.52], [-4.2, 6.33, 41.36], [-5.97, 7.58, 39.8], [0.13, 3.27, 39.11], [-6.18, 5.58, 38.26], [-0.09, 1.27, 37.57], [-1.9, 2.54, 36.13], [1.55, 2.27, 35.83], [-3.52, 5.84, 35.68], [-6.02, 5.45, 35.62], [-1.57, 4.46, 34.52], [-0.42, 1.5, 34.31], [-4.1, 6.25, 33.22], [-6.59, 5.86, 33.15], [-3.56, 3.71, 33.04], [-0.09, 3.42, 32.72], [-1.9, 4.7, 31.35], [-3.92, 6.08, 30.54], [-2.03, 2.64, 29.86], [-3.98, 3.93, 29.2], [-4.03, 8.36, 44.62], [-0.49, 8.01, 44.57], [2.41, 5.96, 44.21], [-0.07, 5.57, 43.84], [-3.73, 10.31, 43.07], [-2.45, 7.25, 42.98], [1.92, 6.31, 41.69], [-0.61, 5.95, 41.47], [2.48, 3.77, 41.52], [-2.17, 9.2, 41.36], [-3.94, 10.45, 39.8], [2.16, 6.14, 39.11], [-4.15, 8.45, 38.26], [1.94, 4.14, 37.57], [0.13, 5.41, 36.13], [3.58, 5.14, 35.83], [-1.49, 8.71, 35.68], [-3.99, 8.32, 35.62], [0.46, 7.33, 34.53], [1.61, 4.38, 34.32], [-2.07, 9.12, 33.23], [-4.57, 8.73, 33.14], [-1.53, 6.59, 33.03], [1.92, 6.3, 32.71], [0.1, 7.59, 31.3], [-1.92, 9.0, 30.57], [-0.16, 5.62, 29.72], [-2.14, 7.02, 29.05]], "relaxed_positions_A": [[-4.06, 5.76, 6.98], [-4.05, 8.63, 6.58], [-2.02, 8.62, 8.52], [-6.09, 5.76, 8.83], [-4.06, 5.75, 10.85], [-4.05, 8.62, 10.73], [-2.03, 8.61, 12.81], [-2.03, 5.74, 12.81], [-4.06, 11.48, 14.84], [-4.06, 8.61, 14.84], [-2.03, 8.61, 16.87], [-2.03, 5.74, 16.87], [-4.06, 5.74, 18.9], [-4.06, 8.61, 18.9], [-2.03, 8.61, 20.93], [-2.03, 5.74, 20.93], [-4.12, 5.75, 22.82], [-4.1, 8.79, 23.04], [-2.17, 8.63, 25.0], [-2.04, 5.81, 24.63], [-3.65, 5.73, 27.0], [-4.1, 8.5, 27.6], [-0.0, 0.02, 6.98], [0.01, 2.89, 6.58], [-6.08, 8.62, 8.52], [2.03, 5.76, 8.83], [-0.0, 0.01, 10.85], [0.0, 2.88, 10.73], [2.03, 2.87, 12.81], [-6.09, 5.74, 12.81], [0.0, 5.74, 14.84], [0.0, 2.87, 14.84], [2.03, 2.87, 16.87], [-6.09, 5.74, 16.87], [0.0, 0.0, 18.9], [0.0, 2.87, 18.9], [-6.09, 8.61, 20.93], [-6.09, 5.74, 20.93], [3.9, 5.81, 23.23], [0.04, 2.76, 22.94], [-5.98, 8.67, 25.16], [-5.73, 5.7, 25.16], [-4.05, 10.81, 26.24], [0.1, 2.35, 26.83], [-0.0, 5.76, 6.98], [-4.05, 2.89, 6.58], [-2.02, 2.88, 8.52], [-2.03, 5.76, 8.83], [-0.0, 5.75, 10.85], [-4.05, 2.88, 10.73], [-2.03, 2.87, 12.81], [2.03, 5.74, 12.81], [-4.06, 5.74, 14.84], [0.0, 8.61, 14.84], [-2.03, 2.87, 16.87], [2.03, 5.74, 16.87], [0.0, 5.74, 18.9], [0.0, 8.61, 18.9], [-2.03, 2.87, 20.93], [2.03, 5.74, 20.93], [0.08, 5.71, 22.88], [-4.01, 2.86, 23.03], [-2.0, 2.98, 25.11], [1.74, 5.76, 25.15], [-1.41, 4.42, 27.57], [-0.54, 8.12, 27.2], [-6.09, 5.5, 44.66], [-2.55, 5.15, 44.61], [0.34, 3.1, 44.25], [-2.14, 2.71, 43.89], [-5.8, 7.45, 43.11], [-4.52, 4.38, 43.02], [-0.14, 3.45, 41.73], [-2.68, 3.08, 41.52], [0.41, 0.91, 41.56], [-4.23, 6.34, 41.41], [-6.0, 7.59, 39.84], [0.09, 3.28, 39.16], [-6.22, 5.59, 38.3], [-0.12, 1.28, 37.61], [-1.94, 2.55, 36.17], [1.51, 2.28, 35.87], [-3.56, 5.85, 35.72], [-6.06, 5.46, 35.67], [-1.62, 4.49, 34.56], [-0.43, 1.49, 34.37], [-4.07, 6.22, 33.24], [-6.59, 5.84, 33.19], [-3.56, 3.7, 33.05], [-0.14, 3.43, 32.76], [-1.92, 4.69, 31.31], [-3.93, 6.09, 30.53], [-2.09, 2.64, 29.79], [-4.0, 3.98, 29.14], [-4.06, 8.37, 44.66], [-0.52, 8.02, 44.61], [2.37, 5.97, 44.25], [-0.11, 5.58, 43.89], [-3.77, 10.32, 43.11], [-2.49, 7.25, 43.02], [1.89, 6.32, 41.73], [-0.65, 5.95, 41.52], [2.44, 3.78, 41.56], [-2.21, 9.21, 41.41], [-3.97, 10.46, 39.84], [2.12, 6.15, 39.16], [-4.19, 8.46, 38.3], [1.9, 4.15, 37.61], [0.09, 5.42, 36.17], [3.54, 5.14, 35.87], [-1.53, 8.72, 35.72], [-4.03, 8.33, 35.67], [0.4, 7.35, 34.57], [1.6, 4.36, 34.37], [-2.05, 9.09, 33.25], [-4.56, 8.71, 33.19], [-1.53, 6.57, 33.04], [1.89, 6.31, 32.76], [0.09, 7.57, 31.31], [-1.89, 8.99, 30.55], [-0.15, 5.6, 29.71], [-2.11, 6.99, 29.05]], "largest_force_eV_per_A": 0.043}, "notes_on_the_results": {"warnings": ["The Fermi level has reached r²SCAN's own conduction band, whose carriers hold it back, so the barriers are less sure. The edges are read just behind the relaxed atoms.", "The joined cell has rearranged, moving an atom of Ag in AgBr by 2.0 Å, and another search could end elsewhere.", "The crystals have begun to react or mix, and the values include that. These atoms have lost at least half of their shortest bonds to their own crystal, and are bonded to the other: 1 Ag of AgBr (from Br to Se).", "Alone, the slab of AgBr has rearranged, moving an atom of Ag by 2.4 Å. Its bare levels are that slab's, and the work is measured against it."]}, "run_times": ["structure search with the learned potential PET-MAD and D3 (122 atoms): 259 s on 16 vCPUs (AMD EPYC).", "r²SCAN+rVV10 potentials and edges of a bulk crystal in our DFT code (2 atoms): 5 s on 16 vCPUs (AMD EPYC).", "HSE06 band edges of a bulk crystal in our DFT code (2 atoms): 5 s on 16 vCPUs (AMD EPYC).", "r²SCAN+rVV10 relaxation of a slab in our DFT code, 7 runs (56 to 122 atoms): 39 to 773 s each on 16 vCPUs (AMD EPYC, Intel Xeon).", "r²SCAN+rVV10 single point of a slab in our DFT code, 3 runs (122 atoms): 294 to 742 s each on 60 vCPUs (Intel Xeon).", "r²SCAN+rVV10 single point of a slab in our DFT code, 4 runs (56 to 66 atoms): 77 to 143 s each on 16 vCPUs (Intel Xeon)."]}